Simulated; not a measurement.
{"formula": "Sc2HfIr9", "space_group": "P4/mmm", "property": "orbital make-up of the electronic states", "method": {"name": "r²SCAN, with Löwdin's projections of the states", "program": "our DFT code", "known_error": "In our tests on 61 crystals, our DFT code and VASP agreed within 0.05 eV on a centre and 1 point on a share nine times in ten, but another choice of orbitals often changes a share by 10 to 60% of itself, and typically moves a centre by 0.1 eV, or by 0.3 for an early metal's d and 0.7 for a metal's p."}, "notes": ["Our DFT code projects the states on free atoms' orbitals, made orthogonal by Löwdin's method, and our own script averages over energy, so counts and shares are approximate.", "A shell's centre is the mean energy of the middle 80% of its filled states, over all its element's atoms, and its marks are the means around their 10% and 90% points. Its count includes its share of the bonds, so a formally empty shell has one too.", "Energies are from the Fermi level, and states are counted down to −12 eV, or −17 for Sc 3d and Hf 5d. A shell may have gaps between its marks, so its centre is a mean and needn't be a level. Weight in a distant band can pull a mark far out, and the centre too.", "Densities of states are of both spins, and are converged to about 5%, except beside narrow peaks and in dips. Those at the Fermi level are averaged over about 0.1 eV, so beside a steep edge they take in its tail.", "The rest of the states lies in shells that aren't named, such as most elements' outer s, or in no orbital, as between the atoms. Most metals' empty p shells aren't projected on, so their neighbours' counts and shares take in part of that weight.", "The d shell of Sc is wide enough to take in part of the neighbours' states, so its weight in the filled states and at the Fermi level can be too high.", "These states are calculated without spin–orbit coupling, which would split Hf 5d and Ir 5d."], "values": {"filled_shells": {"Sc 3d": {"electrons_per_atom": 2.0, "centre_eV": -2.76, "lower_mark_eV": -5.6, "upper_mark_eV": -0.4}, "Hf 5d": {"electrons_per_atom": 3.1, "centre_eV": -3.44, "lower_mark_eV": -6.0, "upper_mark_eV": -0.7}, "Ir 5d": {"electrons_per_atom": 7.9, "centre_eV": -2.98, "lower_mark_eV": -5.4, "upper_mark_eV": -0.7}}, "states_at_the_fermi_level_per_eV_per_atom": 1.04, "mean_states_per_eV_per_atom_in_ranges_from_the_fermi_level": {"−1.5 to 0 eV": 1.13, "−0.3 to 0 eV": 1.02, "0 to 0.3 eV": 0.82, "0 to 1.5 eV": 0.5}, "shares_at_the_fermi_level_percent": {"Ir 5d": 68, "Sc 3d": 10, "Hf 5d": 4, "the rest": 18}, "states_at_the_fermi_level_per_eV_per_atom_of_its_element": {"Sc 3d": 0.63, "Hf 5d": 0.53, "Ir 5d": 0.93}}, "structure": {"cell": {"a": 3.93, "c": 11.758}, "sites": [["Sc", "2g", 0, 0, 0.3339], ["Hf", "1a", 0, 0, 0], ["Ir", "1c", 0.5, 0.5, 0], ["Ir", "2e", 0, 0.5, 0.5], ["Ir", "2h", 0.5, 0.5, 0.3339], ["Ir", "4i", 0, 0.5, 0.1671]], "relaxed_in": "r²SCAN", "starting_structure": "a guess, made by putting other elements into another crystal's structure, and relaxing or resizing it with learned potentials"}, "ground_state": {"method": "r²SCAN", "program": "our DFT code", "energy_above_hull_meV_per_atom": 11, "magnetic_order": "none"}, "notes_on_the_results": {"notes": ["Within 1.5 eV of the Fermi level the density of states, per eV and atom and averaged over about 0.1 eV, is highest (1.58) at −0.95 eV. Within 1.5 eV of the Fermi level it is lowest (0.33) at +0.85 eV."]}, "run_times": {"this_property": ["Our DFT code, r²SCAN single point with density of states (12 atoms, 243 k-points, 1,734-point k-mesh for the density of states): 21 s on 16 vCPUs (AMD EPYC)."]}}